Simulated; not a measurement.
{"formula": "Fr2GdF6", "space_group": "P-62m", "property": "orbital make-up of the electronic states", "method": {"name": "r²SCAN, with Löwdin's projections of the states", "program": "our DFT code", "known_error": "In our tests on 61 crystals, our DFT code and VASP agreed within 0.05 eV on a centre and 1 point on a share nine times in ten, but another choice of orbitals often changes a share by 10 to 60% of itself, and typically moves a centre by 0.1 eV, or by 0.3 for an early metal's d and 0.7 for a metal's p."}, "notes": ["Our DFT code projects the states on free atoms' orbitals, made orthogonal by Löwdin's method, and our own script averages over energy, so counts and shares are approximate.", "A shell's centre is the mean energy of the middle 80% of its filled states, over all its element's atoms, and its marks are the means around their 10% and 90% points. Its count includes its share of the bonds, so a formally empty shell has one too.", "What a shell has below the lowest energy that is counted, as in the 2s bands of N, O and F, is left out, so its count can be short.", "r²SCAN puts Gd's filled 4f states about 3 eV too high, and its empty ones too low.", "Energies are from the Fermi level, and states are counted down to −12 eV. A shell may have gaps between its marks, so its centre is a mean and needn't be a level. Weight in a distant band can pull a mark far out, and the centre too.", "Densities of states are of both spins, and are converged to about 5%, except beside narrow peaks and in dips. Those at the Fermi level are averaged over about 0.1 eV, so beside a steep edge they take in its tail.", "The empty d shell of Fr isn't projected on, though those of Ca, Sr and Ba are. So the other atoms' figures take in part of that weight, and can read up to about a fifth higher than they would beside one of those three.", "The rest of the states lies in shells that aren't named, such as most elements' outer s, or in no orbital, as between the atoms. Most metals' empty p shells aren't projected on, so their neighbours' counts and shares take in part of that weight.", "The d shell of Gd is wide enough to take in part of the neighbours' states, so its weight in the filled states and at the Fermi level can be too high.", "These states are calculated without spin–orbit coupling, which would split Gd 4f.", "The remaining notes are on the crystal's structure and ground state.", "Nearly all the compounds of Fr from which the hull is built are copies of like elements' compounds, so a missing competing phase is likelier than usual.", "Without a U, r²SCAN can turn an insulating oxide or halide with moments into a metal.", "r²SCAN can choose the wrong magnetic order in a metal."], "structure": {"cell": {"a": 7.333, "c": 3.798}, "sites": [["Fr", "2c", "1/3", "2/3", 0], ["Gd", "1b", 0, 0, 0.5], ["F", "3f", 0.205, 0, 0], ["F", "3g", 0.6891, 0, 0.5]], "relaxed_in": "r²SCAN", "starting_structure": "a guess, made by putting other elements into another crystal's structure, with its cell estimated from like compounds, by learned potentials and a fit to DFT's volumes"}, "values": {"filled_shells": {"Gd 5d": {"electrons_per_atom": 0.9, "centre_eV": -2.03, "lower_mark_eV": -3.3, "upper_mark_eV": -1.1}, "Gd 4f": {"electrons_per_atom": 7.0, "centre_eV": -0.67, "lower_mark_eV": -1.5, "upper_mark_eV": -0.3}, "F 2p": {"electrons_per_atom": 5.6, "centre_eV": -1.24, "lower_mark_eV": -2.6, "upper_mark_eV": -0.3}}, "states_at_the_fermi_level_per_eV_per_atom": 1.04, "mean_states_per_eV_per_atom_in_ranges_from_the_fermi_level": {"−1.5 to 0 eV": 2.13, "−0.3 to 0 eV": 1.6, "0 to 0.3 eV": 0.37, "0 to 1.5 eV": 0.074}, "shares_at_the_fermi_level_percent": {"F 2p": 96, "the rest": 4}, "states_at_the_fermi_level_per_eV_per_atom_of_its_element": {"Gd 5d": 0.007, "Gd 4f": 0.033, "F 2p": 1.5}}, "ground_state": {"method": "r²SCAN", "program": "our DFT code", "energy_above_hull_meV_per_atom": 62, "magnetic_order": "ferromagnetic"}, "notes_on_the_results": {"notes": ["Within 1.5 eV of the Fermi level the density of states, per eV and atom and averaged over about 0.1 eV, is highest (3.26) at −0.45 eV. It stays above half of that from −1.33 to −0.18 eV. Within 1.5 eV of the Fermi level it is lowest (0.000) at the upper end of that range."]}, "run_times": {"this_property": ["Our DFT code, r²SCAN single point with density of states (9 atoms, 324 k-points, 2,057-point k-mesh for the density of states, spin-polarised): 86 s on 16 vCPUs (Intel Xeon)."]}}